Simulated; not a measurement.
{"formula": "Ca2PmTaO6", "space_group": "Pc", "property": "Bader charges", "method": {"name": "r²SCAN, with Bader's analysis of the density", "program": "our DFT code", "known_error": "In our tests on ten compounds of lanthanides with 4f in the core, our DFT code's charge on the lanthanide was 0.03 to 0.08 e higher than VASP's, and no other element's differed by more."}, "notes": ["A Bader charge is not an oxidation state: in a salt it's usually smaller, and in an alloy it also counts how the atoms share the space.", "Our own script averages the atoms' charges, and gives any maximum of the density on a bond between two like atoms of a non-metal or metalloid to those atoms.", "The values leave out spin–orbit coupling.", "The remaining notes are on the crystal's structure and ground state.", "Pm is calculated as trivalent, with its 4f electrons held in the core, so their moment and levels are left out. Its PAW file is pslibrary's, regenerated with an added f projector that was set by agreement with VASP.", "The gap in r²SCAN is usually too narrow, but the 4f levels that are left out, above all Pr's and Tb's, can really lie inside a wide gap, and make the real one narrower still.", "The ground state's values with spin–orbit coupling are our DFT code's without it, plus the changes that VASP finds in r²SCAN, since our DFT code can't add it with our PAW files that hold 4f electrons in the core."], "values": {"mean_charges_e": {"Ca": 1.59, "Pm": 2.19, "Ta": 2.99, "O": -1.39}, "mean_basin_volumes_Å3": {"Ca": 11.6, "Pm": 15.9, "Ta": 8.9, "O": 14.2}}, "structure": {"cell": {"a": 5.591, "b": 5.885, "c": 9.813, "beta": 124.34}, "sites": [["Ca", "2a", 0, 0.1964, 0], ["Ca", "2a", 0.229, 0.2443, 0.7453], ["Pm", "2a", 0.4557, 0.3133, 0.4894], ["Ta", "2a", 0.7288, 0.2459, 0.2442], ["O", "2a", 0.0791, 0.0754, 0.3016], ["O", "2a", 0.3909, 0.4305, 0.1923], ["O", "2a", 0.4914, 0.0374, 0.6719], ["O", "2a", 0.6191, 0.3053, 0.016], ["O", "2a", 0.833, 0.1913, 0.4738], ["O", "2a", 0.9797, 0.4732, 0.8186]], "relaxed_in": "r²SCAN", "starting_structure": "a guess, made by putting other elements into another crystal's structure, and relaxing or resizing it with learned potentials"}, "ground_state": {"method": "r²SCAN", "program": "our DFT code", "energy_above_hull_meV_per_atom": 0, "magnetic_order_without_4f_moments": "none"}, "run_times": {"this_property": ["Our DFT code, r²SCAN single point with Bader charges (20 atoms, 150 k-points): 29 s on 16 vCPUs (Intel Xeon)."]}}